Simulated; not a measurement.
{"subject": "Diffusion of Sn in place of Al, with one Al vacancy, along the Σ5 (310)[001] symmetric tilt boundary of CuAl2 (θ phase)", "series": ["Vacancies, alone or with a guest, diffusing along the Σ5 (310)[001] symmetric tilt boundary of CuAl2 (θ phase), in which the moving element changes", "Diffusion of Sn in place of Al, with one Al vacancy, along grain boundaries of CuAl2 (θ phase), in which the boundary changes"], "method": "Plane-wave PAW r²SCAN, at a cutoff of 450 eV, with no spin–orbit coupling, zero-point energy, tunnelling or entropy. The periodic cell has 168 sites and one defect, 9.6 Å from its images. Its size is fixed, as are the atoms at its second boundary, 13.4 Å away. The perfect crystal's cell has 96 sites, and meshes that are about as dense. A learned potential proposed the defect's forms and the hops between them, some of several atoms at once, within about 4.5 Å of the boundary. An optimiser of ours then relaxed on r²SCAN's forces the forms that might be lowest, and the forms and saddles of the lowest routes, aiming at 0.03 eV/Å, on 4 k-points and with a Gaussian smearing of 0.25 eV. Those runs had no spin. It passed by those of the host's hops that the potential, corrected by the case's DFT results, put about 0.3 eV or more under their route's top. Hops in which atoms pass from site to site in a ring round the cell, or that take an antisite about half its width from the rest of the defect, were left out. Each relaxed hop was traced from end to end, in steps that move no atom by more than about 1 Å, so a short one may have no points but its ends and its top. No frequencies were calculated. Each energy is a single point on 23 k-points, with a search for lower electronic states, extrapolated from a smearing of 0.15 eV. There the program solves a few k-points and interpolates to the rest, and the search's trials take a coarser mesh. The other methods are such single points on r²SCAN's deciding structures, on 23 k-points, scaled to their own volume of CuAl2: PBEsol (360 eV, lengths × 1.0011) and RPBE (360 eV, lengths × 1.0199). Lengths, charges and moments are r²SCAN's. A route is a chain of hops that carries Sn on without end, at least partly along the named direction, and its migration barrier is its highest point over that defect's lowest form. A guest and its vacancy or extra atom travel together, within about half the cell's width, so routes on which they part are left out. Of the host's atoms only Al was sent from site to site, so forms and routes with antisites weren't sought, though any that turned up count. They could raise or lower the barrier. Each migration barrier counts from the lowest state in its own cell, so where the boundary binds the mover it can have a higher one than the crystal and still carry more.", "known_errors": "In random cases without a gap, a second search, twice as hard and on another potential, changed the easiest direction's value by 0.03 eV on average (2% of the mean value), and by over 0.1 eV in 4 of 32, and the other direction's by 0.02 eV on average (1% of the mean value), and by over 0.1 eV in 3 of 32. In tests, mostly of metals' grain boundaries, a new search in a cell of about twice the area changed the easiest direction's value by 0.15 eV on average (8% of the mean value), and by over 0.1 eV in 7 of 12, and the other direction's by 0.13 eV on average (6% of the mean value), and by over 0.1 eV in 3 of 11. One ordered boundary or interface at 0 K isn't a real one, which is more disordered and has many routes. ", "lab_check": "Too few measurements could be compared to pass or fail our migration barriers in conducting compounds. The mean error of r²SCAN was 1.56 eV for 3 loosely measured activation energies of guests in films of TiN (205% of their size, with all of ours too high). Such measurements disagree widely, and a film may have open gaps between its grains.", "clean_boundary": {"method": "r²SCAN", "crystal": "θ phase", "sigma": 5, "disorientation_deg": 36.87, "energy_J_m2": 0.273, "excess_volume_A": 0.07, "work_of_separation_J_m2": 2.49, "roomiest_hole_radius_A": 1.96, "roomiest_hole_radius_in_the_bulk_A": 1.85, "repeat_in_coincidence_cells": 1, "found_by": "A search of 829 trials on interatomic potentials, ranked by the learned PET-MAD, varied the grains' slide, the boundary's number of atoms and its repeat, at the crystal's composition. r²SCAN relaxed the lowest candidates, and this is the lowest of those that ended soundly, or the simplest that ties with it."}, "in_the_perfect_crystal": [{"defect": "Sn in place of Al, with one Al vacancy", "searched": {"PET-MAD": {"starts": 122, "forms": 22, "paths": 63}, "r²SCAN": {"forms": 7, "paths": 6, "further_tops_looked_at": 2}}, "forms": [{"form": "A", "Sn": {"neighbours_A": {"Cu": [2.6, 2.6, 2.68, 2.68], "Al": [2.79, 3.01, 3.01, 3.01, 3.18, 3.18, 3.24, 3.24, 3.29, 3.29]}, "next_atom_beyond_those_A": 4.13, "Voronoi_volume_A3": 18.1, "from_the_nearest_Al_site_A": 0.17, "Bader_charge_e": -0.24}, "emptiest_Al_site_before_it_was_emptied": {"neighbours_A": {"Cu": [2.56, 2.56, 2.56, 2.56], "Al": [2.7, 2.85, 2.85, 3.07, 3.07, 3.07, 3.07, 3.19, 3.19, 3.19, 3.19]}, "next_atom_beyond_those_A": 4.24, "Voronoi_volume_A3": 15.6}, "nearest_atom_to_that_site_now_A": 2.6, "Sn_to_that_A": 2.71, "over_the_lowest_form_eV": {"r²SCAN": 0.0}}, {"form": "B", "Sn": {"neighbours_A": {"Cu": [2.75, 2.75, 2.75, 2.75], "Al": [2.96, 2.96, 2.96, 2.97, 3.12, 3.12, 3.16, 3.16]}, "next_atom_beyond_those_A": 3.63, "Voronoi_volume_A3": 19.8, "from_the_nearest_Al_site_A": 0.48, "Bader_charge_e": -0.07}, "emptiest_Al_site_before_it_was_emptied": {"neighbours_A": {"Cu": [2.56, 2.56, 2.56, 2.56], "Al": [2.7, 2.85, 2.85, 3.07, 3.07, 3.07, 3.07, 3.19, 3.19, 3.19, 3.19]}, "next_atom_beyond_those_A": 4.24, "Voronoi_volume_A3": 15.6}, "nearest_atom_to_that_site_now_A": 2.23, "Sn_to_that_A": 2.23, "over_the_lowest_form_eV": {"r²SCAN": 0.02}}, {"form": "C", "Sn": {"neighbours_A": {"Cu": [2.65, 2.65, 2.65, 2.65], "Al": [2.76, 3.01, 3.02, 3.07, 3.08, 3.08, 3.08, 3.19, 3.19, 3.38, 3.38]}, "next_atom_beyond_those_A": 4.1, "Voronoi_volume_A3": 16.9, "from_the_nearest_Al_site_A": 0.2, "Bader_charge_e": -0.34}, "emptiest_Al_site_before_it_was_emptied": {"neighbours_A": {"Cu": [2.56, 2.56, 2.56, 2.56], "Al": [2.7, 2.85, 2.85, 3.07, 3.07, 3.07, 3.07, 3.19, 3.19, 3.19, 3.19]}, "next_atom_beyond_those_A": 4.24, "Voronoi_volume_A3": 15.6}, "nearest_atom_to_that_site_now_A": 2.62, "Sn_to_that_A": 5.41, "over_the_lowest_form_eV": {"r²SCAN": 0.24}}, {"form": "D", "Sn": {"neighbours_A": {"Cu": [2.64, 2.64, 2.64, 2.65], "Al": [2.76, 3.0, 3.0, 3.09, 3.09, 3.1, 3.1, 3.23, 3.23, 3.27, 3.27]}, "next_atom_beyond_those_A": 4.16, "Voronoi_volume_A3": 16.8, "from_the_nearest_Al_site_A": 0.07, "Bader_charge_e": -0.35}, "emptiest_Al_site_before_it_was_emptied": {"neighbours_A": {"Cu": [2.56, 2.56, 2.56, 2.56], "Al": [2.7, 2.85, 2.85, 3.07, 3.07, 3.07, 3.07, 3.19, 3.19, 3.19, 3.19]}, "next_atom_beyond_those_A": 4.24, "Voronoi_volume_A3": 15.6}, "nearest_atom_to_that_site_now_A": 2.6, "Sn_to_that_A": 4.79, "over_the_lowest_form_eV": {"r²SCAN": 0.24}}], "main_hops": [{"hop": 1, "between_forms": ["A", "A"], "atoms_that_move_A": [["Sn", 2.57]], "Sn_at_the_top": {"neighbours_A": {"Cu": [2.44, 2.44]}, "next_atom_beyond_those_A": 2.86, "Voronoi_volume_A3": 20.2, "Bader_charge_e": -0.14}, "top_over_its_two_ends_eV": {"r²SCAN": [0.62, 0.62]}, "top_over_the_lowest_form_eV": {"r²SCAN": 0.62}}, {"hop": 2, "between_forms": ["C", "one that isn't listed"], "atoms_that_move_A": [["Al", 2.58]], "Al_at_the_top": {"neighbours_A": {"Cu": [2.34, 2.34]}, "next_atom_beyond_those_A": 2.76, "Voronoi_volume_A3": 19.0, "Bader_charge_e": 1.21}, "top_over_the_lowest_form_eV": {"r²SCAN": 0.76}}, {"hop": 3, "between_forms": ["C", "D"], "atoms_that_move_A": [["Al", 2.65]], "Al_at_the_top": {"neighbours_A": {"Al": [2.77, 2.78, 2.78, 2.78, 2.95, 2.95], "Cu": [3.22, 3.22, 3.22, 3.22, 3.22, 3.22, 3.23, 3.23]}, "next_atom_beyond_those_A": 3.66, "Voronoi_volume_A3": 19.8}, "top_over_its_two_ends_eV": {"r²SCAN": [0.56, 0.56]}, "top_over_the_lowest_form_eV": {"r²SCAN": 0.8}}], "lowest_route_in_any_direction": {"hops_in_a_repeat": 10, "repeat_A": 4.87, "highest_hop": 3, "migration_barrier_eV": {"r²SCAN": 0.8, "PBEsol": 0.71, "RPBE": 0.74}}}], "at_the_boundary": [{"defect": "Sn in place of Al, with one Al vacancy", "searched": {"PET-MAD": {"starts": 694, "forms": 274, "paths": 390}, "r²SCAN": {"forms": 25, "paths": 19, "further_tops_looked_at": 5}}, "forms": [{"form": "A", "Sn": {"height_A": 0.0, "neighbours_A": {"Cu": [2.66, 2.66, 2.95, 2.96], "Al": [2.91, 2.96, 3.02, 3.03, 3.03, 3.11, 3.11]}, "next_atom_beyond_those_A": 3.4, "Voronoi_volume_A3": 19.2, "from_the_nearest_Al_site_A": 0.35, "Bader_charge_e": -0.18}, "emptiest_Al_site_before_it_was_emptied": {"height_A": 0.0, "neighbours_A": {"Cu": [2.38, 2.38, 2.38, 2.38]}, "next_atom_beyond_those_A": 2.66, "Voronoi_volume_A3": 13.7}, "nearest_atom_to_that_site_now_A": 2.27, "Sn_to_that_A": 2.34, "over_the_lowest_form_eV": {"r²SCAN": 0.0}}, {"form": "B", "Sn": {"height_A": 1.38, "neighbours_A": {"Cu": [2.67, 2.69, 2.74, 2.75], "Al": [2.82, 2.95, 2.99, 2.99, 3.04, 3.11, 3.17, 3.3, 3.44, 3.47]}, "next_atom_beyond_those_A": 4.06, "Voronoi_volume_A3": 18.5, "from_the_nearest_Al_site_A": 0.24}, "emptiest_Al_site_before_it_was_emptied": {"height_A": 0.0, "neighbours_A": {"Cu": [2.54, 2.54], "Al": [2.64, 2.64, 2.88, 2.88, 2.88, 2.88, 2.95, 2.95, 3.07, 3.07, 3.07]}, "next_atom_beyond_those_A": 3.99, "Voronoi_volume_A3": 15.5}, "nearest_atom_to_that_site_now_A": 2.45, "Sn_to_that_A": 2.7, "over_the_lowest_form_eV": {"r²SCAN": 0.62}}, {"form": "C", "Sn": {"height_A": 2.06, "neighbours_A": {"Cu": [2.59, 2.6, 2.66, 2.66], "Al": [2.66, 2.96, 2.98, 3.12, 3.14, 3.14, 3.17, 3.29, 3.32, 3.33]}, "next_atom_beyond_those_A": 3.94, "Voronoi_volume_A3": 17.1, "from_the_nearest_Al_site_A": 0.22}, "emptiest_Al_site_before_it_was_emptied": {"height_A": 0.0, "neighbours_A": {"Cu": [2.38, 2.38, 2.38, 2.38]}, "next_atom_beyond_those_A": 2.66, "Voronoi_volume_A3": 13.7}, "nearest_atom_to_that_site_now_A": 1.75, "Sn_to_that_A": 2.73, "host_atoms_well_off_their_sites": 1, "over_the_lowest_form_eV": {"r²SCAN": 0.87}}, {"form": "D", "Sn": {"height_A": 0.14, "neighbours_A": {"Cu": [2.6, 2.77], "Al": [2.71, 2.79, 2.85, 2.93, 2.95, 3.13, 3.15, 3.18, 3.23, 3.32]}, "next_atom_beyond_those_A": 3.82, "Voronoi_volume_A3": 19.2, "from_the_nearest_Al_site_A": 0.35, "Bader_charge_e": -0.83}, "emptiest_Al_site_before_it_was_emptied": {"height_A": 1.51, "neighbours_A": {"Cu": [2.58, 2.58, 2.6, 2.6], "Al": [2.85, 2.88, 2.88, 2.88, 2.88, 3.03, 3.13, 3.13, 3.24, 3.25, 3.27]}, "next_atom_beyond_those_A": 4.25, "Voronoi_volume_A3": 15.9}, "nearest_atom_to_that_site_now_A": 2.56, "Sn_to_that_A": 2.56, "over_the_lowest_form_eV": {"r²SCAN": 1.02}}, {"form": "E", "Sn": {"height_A": 4.17, "neighbours_A": {"Cu": [2.61, 2.61, 2.69, 2.7], "Al": [2.73, 2.99, 3.0, 3.01, 3.02, 3.1, 3.11, 3.23, 3.38, 3.39]}, "next_atom_beyond_those_A": 4.09, "Voronoi_volume_A3": 17.3, "from_the_nearest_Al_site_A": 0.19}, "emptiest_Al_site_before_it_was_emptied": {"height_A": 2.27, "neighbours_A": {"Cu": [2.52, 2.52, 2.54, 2.54], "Al": [2.64, 2.83, 2.83, 2.85, 3.11, 3.13, 3.13, 3.13]}, "next_atom_beyond_those_A": 3.27, "Voronoi_volume_A3": 15.4}, "nearest_atom_to_that_site_now_A": 2.42, "Sn_to_that_A": 2.96, "over_the_lowest_form_eV": {"r²SCAN": 1.11}}, {"form": "F", "Sn": {"height_A": 2.21, "neighbours_A": {"Cu": [2.58, 2.58, 2.64, 2.64], "Al": [2.69, 2.91, 2.92, 3.05, 3.17, 3.17]}, "next_atom_beyond_those_A": 3.24, "Voronoi_volume_A3": 17.2, "from_the_nearest_Al_site_A": 0.06}, "emptiest_Al_site_before_it_was_emptied": {"height_A": 4.22, "neighbours_A": {"Cu": [2.55, 2.55, 2.56, 2.56], "Al": [2.7, 2.86, 2.86, 3.05, 3.05, 3.06, 3.06, 3.13, 3.13, 3.2, 3.23]}, "next_atom_beyond_those_A": 4.2, "Voronoi_volume_A3": 15.4}, "nearest_atom_to_that_site_now_A": 2.57, "Sn_to_that_A": 3.17, "over_the_lowest_form_eV": {"r²SCAN": 1.26}}], "main_hops": [{"hop": 1, "between_forms": ["one that isn't listed", "one that isn't listed"], "atoms_that_move_A": [["Al", 2.88]], "Al_at_the_top": {"height_A": 0.01, "neighbours_A": {"Al": [2.58, 2.58, 2.65, 2.71, 2.73, 3.12], "Cu": [3.0]}, "next_atom_beyond_those_A": 3.51, "Voronoi_volume_A3": 20.8}, "top_over_the_lowest_form_eV": {"r²SCAN": 1.22}}, {"hop": 2, "between_forms": ["B", "one that isn't listed"], "atoms_that_move_A": [["Al", 2.88]], "Al_at_the_top": {"height_A": 0.01, "neighbours_A": {"Al": [2.58, 2.59, 2.66, 2.7, 2.72, 3.13], "Cu": [3.01]}, "next_atom_beyond_those_A": 3.51, "Voronoi_volume_A3": 20.8}, "top_over_the_lowest_form_eV": {"r²SCAN": 1.23}}, {"hop": 3, "between_forms": ["B", "D"], "atoms_that_move_A": [["Sn", 2.37]], "Sn_at_the_top": {"height_A": 0.67, "neighbours_A": {"Cu": [2.53, 3.09], "Al": [2.66, 2.72, 2.78, 2.88]}, "next_atom_beyond_those_A": 3.27, "Voronoi_volume_A3": 21.1}, "top_over_its_two_ends_eV": {"r²SCAN": [0.67, 0.27]}, "top_over_the_lowest_form_eV": {"r²SCAN": 1.29}}, {"hop": 4, "between_forms": ["one that isn't listed", "one that isn't listed"], "atoms_that_move_A": [["Sn", 2.36]], "Sn_at_the_top": {"height_A": 0.65, "neighbours_A": {"Cu": [2.53, 3.1], "Al": [2.65, 2.72, 2.78, 2.89]}, "next_atom_beyond_those_A": 3.24, "Voronoi_volume_A3": 21.1}, "top_over_the_lowest_form_eV": {"r²SCAN": 1.29}}, {"hop": 5, "between_forms": ["one that isn't listed", "one that isn't listed"], "atoms_that_move_A": [["Al", 3.26], ["Al", 1.81]], "Al_at_the_top": {"height_A": 1.98, "neighbours_A": {"Cu": [2.39, 2.53, 2.87], "Al": [2.55, 2.58, 2.99], "Sn": [2.74]}, "next_atom_beyond_those_A": 3.18, "Voronoi_volume_A3": 18.6}, "top_over_the_lowest_form_eV": {"r²SCAN": 1.82}}, {"hop": 6, "between_forms": ["F", "C"], "atoms_that_move_A": [["Al", 3.17], ["Al", 1.46]], "Al_at_the_top": {"height_A": 2.97, "neighbours_A": {"Cu": [2.42, 2.43, 2.96, 2.97], "Al": [2.53, 2.62, 2.62, 2.89]}, "next_atom_beyond_those_A": 3.31, "Voronoi_volume_A3": 17.9}, "top_over_its_two_ends_eV": {"r²SCAN": [0.65, 1.04]}, "top_over_the_lowest_form_eV": {"r²SCAN": 1.91}}, {"hop": 7, "between_forms": ["E", "F"], "atoms_that_move_A": [["Sn", 3.0]], "Sn_at_the_top": {"height_A": 3.45, "neighbours_A": {"Cu": [2.53, 2.53, 2.78, 2.8], "Al": [2.62, 2.67, 2.68]}, "next_atom_beyond_those_A": 3.53, "Voronoi_volume_A3": 19.9}, "top_over_its_two_ends_eV": {"r²SCAN": [0.82, 0.66]}, "top_over_the_lowest_form_eV": {"r²SCAN": 1.93}}], "lowest_route_along_[001]": {"hops_in_a_repeat": 12, "repeat_A": {"[001]": 4.8, "[1-30]": 0.0}, "highest_hop": 4, "migration_barrier_eV": {"r²SCAN": 1.29, "PBEsol": 1.27, "RPBE": 1.15}}, "lowest_route_along_[1-30]": {"hops_in_a_repeat": 20, "repeat_A": {"[001]": 2.4, "[1-30]": 9.49}, "highest_hop": 7, "migration_barrier_eV": {"r²SCAN": 1.93, "PBEsol": 2.08, "RPBE": 1.77}}}], "result": {"in the perfect crystal": {"migration_barrier_eV": {"r²SCAN": 0.8, "PBEsol": 0.71, "RPBE": 0.74}}, "along [001]": {"migration_barrier_eV": {"r²SCAN": 1.29, "PBEsol": 1.27, "RPBE": 1.15}}, "along [1-30]": {"migration_barrier_eV": {"r²SCAN": 1.93, "PBEsol": 2.08, "RPBE": 1.77}}, "segregation_energy_eV_negative_if_bound": {"r²SCAN": -1.09, "PBEsol": -1.09, "RPBE": -0.97}, "easiest_top_over_the_lowest_state_in_the_perfect_crystal_eV": {"r²SCAN": 0.2, "PBEsol": 0.18, "RPBE": 0.18}, "easiest_direction_less_the_perfect_crystal_eV": {"r²SCAN": 0.49, "PBEsol": 0.56, "RPBE": 0.41}, "agreement": "The methods agree on the sign. In r²SCAN, PBEsol and RPBE the migration barrier is higher along the boundary. They span 0.15 eV, or 27% of the largest.", "with_the_segregation_energy_counted": {"about": "That difference plus the segregation energy is the change in the activation energy of the flux that this defect carries, while it's dilute and in equilibrium with the perfect crystal. A strongly bound one soon fills its sites, and then gains less. Another defect may carry more.", "easiest_direction_less_the_perfect_crystal_eV": {"r²SCAN": -0.59, "PBEsol": -0.54, "RPBE": -0.56}, "agreement": "The methods agree on the sign. In r²SCAN, PBEsol and RPBE that flux has a lower activation energy along the boundary. They span 0.05 eV, or 8% of the largest."}, "log10_rates": {"about": "The common logarithm of (kT/h) exp(−E/kT), per second, with that migration barrier as E. The prefactor is assumed, and entropies and correlation are left out, so it may be off by a few powers of ten. It's for a defect that is already there.", "at_100_C": {"easiest direction": {"r²SCAN": -4.5, "PBEsol": -4.3, "RPBE": -2.6, "spread": 1.9}, "perfect crystal": {"r²SCAN": 2.1, "PBEsol": 3.3, "RPBE": 2.9, "spread": 1.2}}, "at_400_C": {"easiest direction": {"r²SCAN": 3.5, "PBEsol": 3.6, "RPBE": 4.5, "spread": 1.0}, "perfect crystal": {"r²SCAN": 7.2, "PBEsol": 7.8, "RPBE": 7.6, "spread": 0.6}}}}, "structures": {"of": "Sn in place of Al, with one Al vacancy, at the boundary, relaxed in r²SCAN", "cell_A": [[9.5995, 0.0, 0.0], [-2.3999, 9.4891, 0.0], [0.0, 0.0, 26.7024]], "boundary_at_z_A": 13.35, "symbols": "Cu Cu Cu Cu Cu Cu Cu Cu Cu Cu Cu Cu Al Al Al Al Al Al Al Al Al Al Al Al Al Al Al Al Cu Cu Cu Cu Cu Cu Cu Cu Cu Cu Cu Cu Cu Cu Cu Cu Cu Cu Cu Cu Cu Cu Cu Cu Cu Cu Cu Cu Cu Cu Cu Cu Cu Cu Cu Cu Cu Cu Cu Cu Cu Cu Cu Cu Al Al Al Al Al Al Al Al Al Al Al Al Al Al Al Al Al Al Al Al Al Al Al Al Al Al Al Al Al Al Al Al Al Al Al Al Al Al Al Al Al Al Al Al Al Al Al Al Al Al Al Al Al Al Al Al Al Al Al Al Al Al Al Al Al Al Al Al Al Al Al Al Al Al Al Al Al Al Al Al Al Al Al Al Al Al Al Al Al Al Al Al Al Al Sn", "lowest_form_A": [[1.2, 1.06, 0.0], [3.6, 1.06, 0.0], [5.97, 4.74, 1.99], [3.63, 4.74, 1.99], [3.63, 4.74, 24.72], [5.97, 4.74, 24.72], [6.0, 1.06, 0.0], [8.4, 1.06, 0.0], [10.77, 4.74, 1.99], [8.43, 4.74, 1.99], [8.43, 4.74, 24.72], [10.77, 4.74, 24.72], [4.8, 6.38, 0.0], [4.8, 3.39, 0.0], [2.4, 5.23, 0.0], [2.4, 8.3, 0.0], [4.8, 8.8, 1.51], [2.4, 2.55, 1.64], [2.4, 2.55, 25.06], [4.8, 8.8, 25.19], [9.6, 6.38, 0.0], [9.6, 3.39, 0.0], [7.2, 5.23, 0.0], [7.2, 8.3, 0.0], [9.6, 8.8, 1.51], [7.2, 2.55, 1.64], [7.2, 2.55, 25.06], [9.6, 8.8, 25.19], [6.0, 8.56, 3.8], [3.6, 8.56, 3.79], [1.2, 2.83, 5.74], [3.6, 2.82, 5.74], [3.6, 6.65, 7.63], [6.0, 6.65, 7.63], [3.58, 0.92, 9.56], [1.19, 0.93, 9.58], [3.58, 4.72, 11.4], [1.2, 4.74, 11.41], [5.99, 8.35, 13.35], [3.6, 8.42, 13.35], [1.2, 4.74, 15.29], [3.58, 4.73, 15.31], [1.18, 0.93, 17.12], [3.58, 0.92, 17.14], [5.99, 6.65, 19.07], [3.6, 6.65, 19.07], [3.6, 2.82, 20.96], [1.2, 2.83, 20.96], [3.61, 8.56, 22.91], [6.0, 8.56, 22.91], [10.79, 8.56, 3.8], [8.4, 8.56, 3.8], [6.0, 2.82, 5.74], [8.4, 2.83, 5.74], [8.4, 6.65, 7.64], [10.79, 6.64, 7.64], [8.39, 0.92, 9.57], [6.0, 0.91, 9.56], [8.39, 4.72, 11.45], [6.02, 4.71, 11.4], [10.8, 8.44, 13.35], [8.38, 8.39, 13.35], [6.02, 4.71, 15.31], [8.39, 4.72, 15.25], [6.0, 0.91, 17.15], [8.38, 0.92, 17.14], [10.79, 6.64, 19.06], [8.4, 6.65, 19.07], [8.4, 2.83, 20.96], [6.0, 2.82, 20.96], [8.41, 8.56, 22.9], [10.8, 8.56, 22.91], [4.8, 0.72, 2.25], [2.4, 6.95, 2.28], [4.8, 3.11, 3.52], [4.8, 6.3, 3.63], [2.4, 1.3, 4.08], [2.4, 4.5, 4.22], [2.4, 6.93, 5.4], [4.8, 0.59, 5.47], [4.8, 5.07, 6.01], [4.8, 8.28, 6.06], [2.39, 1.2, 7.31], [2.4, 4.4, 7.36], [2.39, 8.88, 7.9], [4.8, 2.54, 7.98], [4.8, 4.98, 9.16], [4.79, 8.16, 9.3], [2.38, 3.19, 9.75], [2.4, 6.33, 9.86], [4.8, 2.51, 11.03], [2.41, 8.73, 11.1], [4.79, 6.89, 11.73], [2.39, 0.56, 11.79], [2.38, 6.13, 13.35], [4.85, 3.92, 13.35], [4.82, 1.15, 13.36], [2.38, 0.55, 14.91], [4.79, 6.89, 14.98], [2.41, 8.73, 15.61], [4.8, 2.51, 15.68], [2.4, 6.33, 16.85], [2.37, 3.19, 16.96], [4.79, 8.16, 17.41], [4.8, 4.98, 17.55], [4.8, 2.54, 18.73], [2.39, 8.88, 18.81], [2.4, 4.4, 19.34], [2.39, 1.2, 19.4], [4.8, 8.28, 20.64], [4.8, 5.07, 20.69], [4.8, 0.59, 21.23], [2.4, 6.93, 21.31], [2.4, 4.5, 22.48], [2.4, 1.3, 22.62], [4.8, 6.3, 23.08], [4.8, 3.12, 23.18], [2.4, 6.95, 24.43], [4.8, 0.72, 24.45], [9.6, 0.72, 2.25], [7.2, 6.95, 2.28], [9.6, 3.12, 3.52], [9.6, 6.3, 3.63], [7.2, 1.3, 4.08], [7.2, 4.5, 4.22], [7.2, 6.93, 5.4], [9.6, 0.59, 5.48], [9.6, 5.07, 6.02], [9.6, 8.28, 6.07], [7.2, 1.19, 7.3], [7.2, 4.4, 7.36], [7.2, 8.88, 7.9], [9.59, 2.56, 7.99], [9.59, 4.98, 9.19], [9.59, 8.17, 9.3], [7.21, 3.19, 9.75], [7.2, 6.32, 9.86], [9.56, 2.54, 11.13], [7.17, 8.72, 11.09], [9.6, 6.89, 11.74], [7.2, 0.67, 11.84], [7.59, 3.2, 13.36], [7.21, 6.05, 13.35], [9.53, 1.05, 13.36], [7.2, 0.67, 14.86], [9.6, 6.89, 14.96], [7.17, 8.72, 15.61], [9.56, 2.54, 15.58], [7.2, 6.32, 16.84], [7.2, 3.19, 16.95], [9.59, 8.17, 17.4], [9.58, 4.98, 17.52], [9.6, 2.56, 18.72], [7.2, 8.88, 18.8], [7.2, 4.4, 19.34], [7.2, 1.19, 19.4], [9.6, 8.28, 20.64], [9.6, 5.07, 20.68], [9.6, 0.59, 21.22], [7.2, 6.93, 21.31], [7.2, 4.5, 22.48], [7.2, 1.3, 22.62], [9.6, 6.3, 23.07], [9.6, 3.12, 23.18], [7.2, 6.95, 24.43], [9.6, 0.72, 24.45], [2.05, 3.13, 13.35]], "top_of_the_easiest_route_A": [[1.2, 1.06, 0.0], [3.6, 1.06, 0.0], [5.97, 4.74, 1.99], [3.63, 4.74, 1.99], [3.63, 4.74, 24.72], [5.97, 4.74, 24.72], [6.0, 1.06, 0.0], [8.4, 1.06, 0.0], [10.77, 4.74, 1.99], [8.43, 4.74, 1.99], [8.43, 4.74, 24.72], [10.77, 4.74, 24.72], [4.8, 6.38, 0.0], [4.8, 3.39, 0.0], [2.4, 5.23, 0.0], [2.4, 8.3, 0.0], [4.8, 8.8, 1.51], [2.4, 2.55, 1.64], [2.4, 2.55, 25.06], [4.8, 8.8, 25.19], [9.6, 6.38, 0.0], [9.6, 3.39, 0.0], [7.2, 5.23, 0.0], [7.2, 8.3, 0.0], [9.6, 8.8, 1.51], [7.2, 2.55, 1.64], [7.2, 2.55, 25.06], [9.6, 8.8, 25.19], [6.0, 8.57, 3.79], [3.61, 8.57, 3.79], [1.21, 2.85, 5.72], [3.6, 2.85, 5.74], [3.6, 6.67, 7.6], [6.0, 6.67, 7.62], [3.6, 0.94, 9.61], [1.21, 0.96, 9.52], [3.55, 4.78, 11.33], [1.2, 4.72, 11.4], [6.0, 8.44, 13.35], [3.58, 8.43, 13.35], [1.16, 4.72, 15.35], [3.52, 4.7, 15.35], [1.15, 0.91, 17.2], [3.57, 0.92, 17.13], [5.96, 6.62, 19.09], [3.56, 6.63, 19.1], [3.58, 2.81, 20.97], [1.18, 2.82, 20.97], [3.6, 8.56, 22.91], [5.99, 8.55, 22.92], [10.8, 8.57, 3.79], [8.41, 8.57, 3.78], [6.01, 2.84, 5.73], [8.4, 2.85, 5.73], [8.4, 6.69, 7.62], [10.79, 6.69, 7.61], [8.41, 0.93, 9.55], [6.02, 0.92, 9.57], [8.36, 4.76, 11.33], [6.02, 4.79, 11.35], [10.8, 8.24, 13.44], [8.38, 8.35, 13.39], [5.96, 4.68, 15.35], [8.31, 4.7, 15.36], [5.96, 0.92, 17.1], [8.34, 0.9, 17.16], [10.76, 6.63, 19.1], [8.36, 6.63, 19.1], [8.38, 2.81, 20.98], [5.98, 2.82, 20.97], [8.4, 8.55, 22.92], [10.79, 8.56, 22.92], [4.8, 0.74, 2.25], [2.4, 6.95, 2.28], [4.8, 3.12, 3.52], [4.8, 6.31, 3.61], [2.41, 1.32, 4.08], [2.4, 4.51, 4.21], [2.4, 6.95, 5.38], [4.8, 0.61, 5.47], [4.8, 5.09, 6.0], [4.8, 8.3, 6.05], [2.41, 1.22, 7.31], [2.39, 4.43, 7.35], [2.4, 8.91, 7.91], [4.81, 2.56, 7.97], [4.8, 5.01, 9.11], [4.82, 8.2, 9.26], [2.38, 3.19, 9.73], [2.38, 6.33, 9.8], [4.91, 2.67, 10.92], [2.44, 8.67, 11.09], [4.81, 6.98, 11.69], [2.27, 3.37, 13.51], [2.4, 6.12, 13.34], [4.75, 4.42, 13.33], [2.31, 0.35, 15.08], [4.78, 6.91, 14.98], [2.44, 8.72, 15.6], [4.76, 2.41, 15.41], [2.36, 6.34, 16.89], [2.37, 3.15, 16.97], [4.75, 8.15, 17.43], [4.74, 4.96, 17.57], [4.77, 2.53, 18.73], [2.37, 8.87, 18.8], [2.37, 4.39, 19.35], [2.38, 1.18, 19.41], [4.78, 8.27, 20.65], [4.77, 5.06, 20.7], [4.78, 0.58, 21.23], [2.38, 6.92, 21.33], [2.39, 4.48, 22.49], [2.39, 1.3, 22.63], [4.8, 6.3, 23.08], [4.79, 3.11, 23.18], [2.4, 6.94, 24.43], [4.8, 0.72, 24.46], [9.6, 0.74, 2.24], [7.2, 6.95, 2.27], [9.6, 3.12, 3.52], [9.6, 6.31, 3.62], [7.2, 1.32, 4.08], [7.2, 4.51, 4.22], [7.2, 6.95, 5.38], [9.6, 0.61, 5.45], [9.6, 5.1, 6.0], [9.6, 8.31, 6.05], [7.21, 1.21, 7.3], [7.2, 4.44, 7.33], [7.21, 8.92, 7.87], [9.61, 2.57, 7.96], [9.59, 5.01, 9.13], [9.6, 8.22, 9.29], [7.27, 3.2, 9.69], [7.19, 6.43, 9.84], [9.6, 2.51, 11.09], [7.28, 8.85, 11.14], [9.58, 6.92, 11.71], [7.18, 0.66, 11.84], [7.07, 3.06, 13.32], [7.16, 6.06, 13.37], [9.46, 4.23, 13.35], [9.69, 1.16, 13.36], [7.18, 0.69, 14.82], [9.52, 6.88, 15.08], [7.08, 8.71, 15.63], [9.54, 2.5, 15.64], [7.15, 6.32, 16.89], [7.13, 3.16, 16.98], [9.56, 8.17, 17.5], [9.55, 4.97, 17.58], [9.56, 2.53, 18.74], [7.14, 8.86, 18.84], [7.17, 4.39, 19.36], [7.16, 1.18, 19.4], [9.57, 8.27, 20.66], [9.57, 5.06, 20.71], [9.59, 0.58, 21.25], [7.17, 6.92, 21.33], [7.19, 4.48, 22.49], [7.18, 1.3, 22.63], [9.6, 6.3, 23.09], [9.59, 3.11, 23.19], [7.19, 6.94, 24.43], [9.6, 0.72, 24.46], [3.5, 1.17, 12.7]]}, "run_times": ["search for forms and paths on the learned potential PET-MAD (167 atoms): 3,063 s on 16 vCPUs (AMD EPYC).", "r²SCAN relaxations of forms, paths and saddles in the DFT code, 13 runs (167 atoms): 11 to 77 s each on one H100.", "force constants on the learned potential PET-MAD, from which DFT's optimiser starts, 12 runs (167 atoms): 40 to 236 s each on 8 vCPUs (AMD EPYC, Intel Xeon).", "search for forms and paths on the learned potential PET-MAD, 9 runs (95 to 167 atoms): 3 to 403 s each on 8 vCPUs (AMD EPYC, Intel Xeon).", "r²SCAN single point, with a search for lower electronic states, in the DFT code, 14 runs (167 to 168 atoms): 29 to 43 s each on one H100.", "PBEsol stresses of the perfect crystal, for its lattice, in the DFT code (6 atoms): 51 s on 16 vCPUs (AMD EPYC).", "PBEsol single point, with a search for lower electronic states, in the DFT code, 6 runs (167 to 168 atoms): 17 to 21 s each on one H100.", "RPBE stresses of the perfect crystal, for its lattice, in the DFT code (6 atoms): 49 s on 16 vCPUs (AMD EPYC).", "RPBE single point, with a search for lower electronic states, in the DFT code, 6 runs (167 to 168 atoms): 19 to 25 s each on one H100.", "r²SCAN relaxations of forms, paths and saddles in the DFT code, 11 runs (95 atoms): 120 to 285 s each on 8 vCPUs (AMD EPYC 9755).", "r²SCAN single point, with a search for lower electronic states, in the DFT code, 8 runs (95 to 96 atoms): 247 to 702 s each on 8 vCPUs (AMD EPYC, AMD EPYC 9755).", "PBEsol single point, with a search for lower electronic states, in the DFT code, 5 runs (95 to 96 atoms): 120 to 180 s each on 8 vCPUs (AMD EPYC, AMD EPYC 9755).", "RPBE single point, with a search for lower electronic states, in the DFT code, 5 runs (95 to 96 atoms): 129 to 187 s each on 8 vCPUs (AMD EPYC, AMD EPYC 9755)."]}